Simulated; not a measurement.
{"material": "P-4m2 InGaSb₂(001) [zincblende (100)] on Cmce Ba₂PdF₆(100)", "family": "junctions of semiconductors and insulators", "design": {"substrate": "Ba2PdF6", "film": "InGaSb2", "fit": 1}, "method": "One abrupt interface between two stoichiometric slabs in vacuum, at 0 K, with the film strained to the substrate. Indices are on the axes of each space group's standard setting. Each crystal was relaxed beforehand in r²SCAN+rVV10 in VASP. The learned potential PET-MAD ranked its faces and endings, and with D3 chose the arrangement, and but for magnetic metals and some other magnets set the film's thinning and inner displacements and each slab's far face, which DFT holds as they are. r²SCAN+rVV10 in our DFT code (PAW, 480 eV, dipole correction) relaxed up to 6 Å on each side of the interface, and the same atoms of each slab alone, for up to three pairs of endings. The values are those of the pair with the highest work of separation less the cost of its two cuts, which is the potential's less what the bare slabs gain in DFT. A further search with PET-MAD and D3 then tried InGaSb₂(001) with endings that keep alternate atoms of a plane, as on a chessboard. Its best pair of endings was relaxed in the same way, with its next if that was within 0.5 J/m², unless the potential put them over 1.5 J/m² behind the first search's best. They're ranked against single points of the first search's leading pair on that build, whose relaxed bare substrate they use where they share it. In that ranking the cuts' costs are from the bare slabs' DFT energies. Any lead of under 0.4 J/m² then counts as a tie, as does one against a further pair that rests on the cost of a slab whose two faces are unlike. Band edges are those of the unstrained bulk crystals in HSE06, plus any spin–orbit shift, lined up by the atoms' potentials in each slab's middle, and followed to the interface along any field there. The spin–orbit shifts of InGaSb₂ are HSE06's own, on that build. They're how far the whole zone's edges move, against the mean potential, when the coupling is turned on. The spin–orbit shifts of Ba₂PdF₆ are from r²SCAN in VASP.", "check_against_measurements": {"summary": "The valence offsets were compared with published measurements on 103 pairs, whatever face was measured, and the conduction offsets on 40, many of them derived from measured gaps. They were 0.91 and 0.93 eV off (root mean square). Half of the valence offsets were within 0.38 eV, but 19 missed by over 1 eV, and the worst by 3.9 eV. Sorted afterwards, those with a face that is said to be made neutral by a partly filled plane, or with a warning of a field, did no better than predicting no change, and those with a gap of over 6 eV were about 1.2 eV off. The work and the dipole are unchecked. About a fifth of the library was added after this comparison: most of its magnets, ordered alloys and semimetals, every crystal of over 24 atoms, and those with Pr, Nd or a noble gas.", "properties": {"valence offset": {"bar": "missed, with a mean error in a change of 0.92 eV, against a bar of 0.35 and 1.76 for predicting no change", "least_change_taken_as_resolved": "0.95 eV"}, "conduction offset": {"bar": "missed, with a mean error in a change of 0.70 eV, against a bar of 0.35 and 1.42 for predicting no change", "least_change_taken_as_resolved": "0.95 eV"}}}, "known_limit": "Our DFT code often warns that a k-mesh, which is shifted off Γ, lacks the crystal's symmetry. For 107 bulk crystals with that warning, the HSE06 gaps were within 0.1 eV of VASP's. Its effect on the slabs is untested.", "warnings": ["Under this face, InGaSb₂'s ordered cell has planes with unlike shares of In and Ga, where a random alloy's are alike. So its bare levels and the values belong to this ordering and ending, and needn't be the alloy's.", "InGaSb₂ is a small ordered cell, which stands for a crystal whose mixed atoms are usually disordered. Its gap and band edges may differ from a random one's by a few tenths of an eV.", "Nothing tests how far the two crystals would react in time, or whether this interface could be grown. Other faces, endings or oxygen contents can give very different values."], "caution": "Some of these results are doubtful; see the notes after them.", "substrate": {"formula": "Ba2PdF6", "space_group": "Cmce", "lattice_lengths_A": [17.05, 6.141, 6.14], "face": "(100)", "cells_in_the_ending": 1, "outer_planes_before_relaxing": "F₂, Ba₂ at 1.5 Å, F₄ at 2.9 Å (the cut goes through a plane of F₄, and leaves it partly filled, with F₂)", "on_the_relaxed_bare_face": "each element's outermost atom lies at a depth of 0.0 Å for F, 1.2 Å for Ba and 3.9 Å for Pd", "hse06_gap_eV": 4.02, "r2scan_rvv10_gap_without_spin_orbit_coupling_eV": 2.19, "spin_orbit_coupling_included": true, "bare_ionisation_energy_eV": 7.82, "bare_electron_affinity_eV": 3.79}, "film": {"formula": "InGaSb2", "space_group": "P-4m2", "lattice_lengths_A": [4.445, 4.445, 6.388], "face": "(001)", "cells_in_the_ending": 2, "outer_planes_before_relaxing": "Ga, Sb₂ at 1.5 Å", "on_the_relaxed_bare_face": "each element's outermost atom lies at a depth of 0.0 Å for Sb, 0.0 Å for Ga and 1.8 Å for In", "note": "The lattice lengths are the unstrained crystal's, and the bare levels the strained film's.", "hse06_gap_eV": 0.08, "r2scan_rvv10_gap_without_spin_orbit_coupling_eV": 0.06, "spin_orbit_coupling_included": true, "bare_ionisation_energy_eV": 4.25, "bare_electron_affinity_eV": 4.17}, "fit": "2 cells of InGaSb₂(001) on 1 of Ba₂PdF₆(100), with [110] along [001], in 37.7 Å² and 86 atoms; the film is strained by −2.3% and −2.3% in the plane and +2.4% along its normal", "values": {"valence_offset_eV": 3.08, "conduction_offset_eV": -0.86, "work_of_separation_J_per_m2": 1.08, "shortest_distance_across_A": 1.95, "interface_dipole_eV": -0.48, "alignment": "straddling (type I), with the lower conduction edge in InGaSb₂ and the higher valence edge in InGaSb₂"}, "standard_errors": {"work_of_separation_J_per_m2": 0.04, "valence_offset_eV": 0.01, "conduction_offset_eV": 0.01, "interface_dipole_eV": 0.13, "shortest_distance_across_A": 0.11}, "definitions": {"valence_offset_eV": "The film's valence edge less the substrate's.", "conduction_offset_eV": "The film's conduction edge less the substrate's.", "work_of_separation_J_per_m2": "The energy to part the interface into two relaxed slabs, with the film still strained.", "shortest_distance_across_A": "The shortest distance between an atom of the substrate and one of the film.", "interface_dipole_eV": "How far joining raises the film's levels against the substrate's, from where a common vacuum level puts them.", "standard_errors": "Rough allowances for tied endings, a field in a slab, charge in r²SCAN's bands or a semimetal's gap on the k-mesh. They aren't statistical, and leave out the method's own error."}, "search": ["the learned potential PET-MAD, with D3's dispersion, relaxed 32 placings of 2 pairs of endings in its first search and 32 more in its further one, and has a work of separation of 1.19 J/m² for the reported placing", "Ba₂PdF₆ ends, before relaxing and in one cell of its face, in F₂, Ba₂ at 1.5 Å, F₄ at 2.9 Å (the cut goes through a plane of F₄, and leaves it partly filled, with F₂)", "InGaSb₂(001) is made neutral by a partly filled outer plane, and ends, before relaxing and in 2 cells of its face, in Ga, Sb₂ at 1.5 Å", "InGaSb₂'s indices are on its ordered cell's axes, and its (001) is the (100) face of its parent zincblende"], "other_endings": null, "bonding": "shortest distance across 1.95 Å (Ga–F, the film's atom first); contacts within 1.17 times their covalent radii and 0.7 Å of both atoms' shortest: Ga–F 5.3 per nm² at 1.95 Å, Sb–Ba 10.6 per nm² at 3.86 Å", "structure": {"cell_A": [[6.14, 0.0, 0.0], [0.0, 6.141, 0.0], [0.0, 0.0, 64.0]], "symbols": "F F Ba Ba F F F F Pd Pd F F F F Ba Ba F F F F Ba Ba F F F F Pd Pd F F F F Ba Ba F F F F Ba Ba F F F F Pd Pd F F F F Ba Ba F F Ga Sb Sb In In Sb Sb Ga Ga Sb Sb In In Sb Sb Ga Ga Sb Sb In In Sb Sb Ga Ga Sb Sb In In Sb Sb Ga", "substrate_atoms": 54, "positions_from_the_learned_potential_A": [[4.66, 4.65, 6.97], [1.49, 1.49, 6.97], [3.07, 6.14, 8.19], [0.01, 3.07, 8.19], [4.07, 4.06, 9.6], [5.14, 1.0, 9.54], [2.09, 2.08, 9.59], [1.0, 5.14, 9.53], [3.07, 3.07, 10.97], [0.0, 0.0, 10.94], [2.08, 2.09, 12.36], [0.99, 5.16, 12.36], [4.06, 4.05, 12.36], [5.15, 0.98, 12.36], [3.07, 0.0, 13.69], [0.0, 3.07, 13.69], [4.6, 1.57, 15.22], [1.53, 1.5, 15.22], [1.53, 4.57, 15.22], [4.6, 4.64, 15.22], [3.07, 3.07, 16.75], [0.0, 0.0, 16.75], [4.06, 0.98, 18.08], [5.15, 4.05, 18.08], [2.08, 5.16, 18.08], [0.99, 2.09, 18.08], [3.07, 0.0, 19.48], [0.0, 3.07, 19.48], [2.08, 5.16, 20.88], [0.99, 2.09, 20.88], [4.06, 0.98, 20.88], [5.15, 4.05, 20.88], [3.07, 3.07, 22.21], [0.0, 0.0, 22.21], [4.6, 4.64, 23.74], [1.53, 4.57, 23.74], [1.53, 1.5, 23.74], [4.6, 1.57, 23.74], [3.07, 0.0, 25.27], [0.0, 3.07, 25.27], [4.07, 4.06, 26.66], [5.15, 0.99, 26.67], [2.09, 2.09, 26.65], [0.99, 5.16, 26.67], [3.07, 3.07, 28.04], [0.0, 0.01, 28.06], [2.1, 2.12, 29.49], [1.01, 5.14, 29.46], [4.04, 4.04, 29.49], [5.13, 1.02, 29.46], [3.07, 0.01, 30.64], [6.14, 3.08, 30.65], [0.99, 1.0, 31.89], [5.15, 5.16, 31.9], [3.07, 3.08, 57.03], [4.83, 4.85, 57.02], [1.3, 1.31, 57.01], [3.07, 0.01, 55.2], [6.14, 3.08, 55.2], [1.54, 4.61, 53.42], [4.6, 1.55, 53.42], [3.07, 3.08, 51.92], [0.0, 0.01, 51.92], [4.6, 4.62, 50.4], [1.54, 1.55, 50.4], [3.07, 0.01, 48.65], [6.14, 3.08, 48.65], [1.53, 4.61, 46.9], [4.6, 1.54, 46.9], [3.07, 3.08, 45.38], [0.0, 0.01, 45.38], [4.6, 4.62, 43.86], [1.54, 1.55, 43.86], [3.07, 0.01, 42.11], [6.14, 3.08, 42.11], [1.53, 4.61, 40.36], [4.6, 1.54, 40.36], [3.07, 3.08, 38.84], [0.0, 0.01, 38.84], [4.61, 4.63, 37.35], [1.52, 1.54, 37.35], [3.06, 0.01, 35.56], [6.14, 3.08, 35.57], [1.79, 4.35, 33.85], [4.34, 1.81, 33.85], [0.0, 0.01, 33.24]], "relaxed_positions_A": [[4.66, 4.65, 6.97], [1.49, 1.49, 6.97], [3.07, 6.14, 8.19], [0.01, 3.07, 8.19], [4.07, 4.06, 9.6], [5.14, 1.0, 9.54], [2.09, 2.08, 9.59], [1.0, 5.14, 9.53], [3.07, 3.07, 10.97], [0.0, 0.0, 10.94], [2.08, 2.09, 12.36], [0.99, 5.16, 12.36], [4.06, 4.05, 12.36], [5.15, 0.98, 12.36], [3.07, 0.0, 13.69], [0.0, 3.07, 13.69], [4.6, 1.57, 15.22], [1.53, 1.5, 15.22], [1.53, 4.57, 15.22], [4.6, 4.64, 15.22], [3.07, 3.07, 16.75], [0.0, 0.0, 16.75], [4.06, 0.98, 18.08], [5.15, 4.05, 18.08], [2.08, 5.16, 18.08], [0.99, 2.09, 18.08], [3.07, 0.0, 19.48], [0.0, 3.07, 19.48], [2.08, 5.16, 20.88], [0.99, 2.09, 20.88], [4.06, 0.98, 20.88], [5.15, 4.05, 20.88], [3.07, 3.07, 22.21], [0.0, 0.0, 22.21], [4.6, 4.64, 23.74], [1.53, 4.57, 23.74], [1.53, 1.5, 23.74], [4.6, 1.57, 23.74], [3.07, 0.0, 25.27], [0.0, 3.07, 25.27], [4.06, 4.06, 26.61], [5.15, 0.99, 26.63], [2.09, 2.09, 26.61], [0.99, 5.15, 26.63], [3.07, 3.08, 28.02], [-0.0, 0.0, 28.04], [2.09, 2.1, 29.47], [1.03, 5.12, 29.46], [4.04, 4.05, 29.47], [5.11, 1.03, 29.45], [3.07, 0.01, 30.66], [6.14, 3.08, 30.67], [1.0, 1.0, 31.88], [5.14, 5.16, 31.88], [3.06, 3.08, 57.04], [4.83, 4.85, 57.03], [1.3, 1.32, 57.02], [3.07, 0.01, 55.21], [6.13, 3.08, 55.21], [1.54, 4.61, 53.43], [4.6, 1.55, 53.43], [3.07, 3.08, 51.93], [0.0, 0.01, 51.93], [4.6, 4.62, 50.41], [1.53, 1.55, 50.41], [3.07, 0.01, 48.66], [6.14, 3.08, 48.66], [1.53, 4.61, 46.91], [4.6, 1.54, 46.91], [3.07, 3.08, 45.39], [0.0, 0.01, 45.39], [4.6, 4.62, 43.87], [1.53, 1.55, 43.87], [3.07, 0.01, 42.12], [6.14, 3.08, 42.12], [1.53, 4.61, 40.37], [4.6, 1.54, 40.37], [3.07, 3.08, 38.85], [0.0, 0.01, 38.85], [4.62, 4.63, 37.35], [1.52, 1.53, 37.35], [3.07, 0.01, 35.57], [6.14, 3.08, 35.57], [1.79, 4.36, 33.84], [4.35, 1.8, 33.84], [-0.0, 0.01, 33.23]], "largest_force_eV_per_A": 0.037}, "notes_on_the_results": {"warnings": ["The slab of Ba₂PdF₆ carries a field, by which its levels are put 0.16 eV lower at the interface than in its middle. The values are less sure for that.", "Ba₂PdF₆'s bare levels, and so the dipole, are those of its partly filled plane, and may be far from a real surface's. So may the line-up, where the crystals hardly bond.", "InGaSb₂'s bare levels, and so the dipole, are those of its partly filled plane, and may be far from a real surface's. So may the line-up, where the crystals hardly bond.", "Spin–orbit coupling may close or invert InGaSb₂'s gap, so its edges may be out by a few tenths of an eV.", "The joined cell has next to no gap in r²SCAN, so the offsets depend on how the states there are filled.", "Alone, the slab of InGaSb₂ has rearranged, moving an atom of Ga by 1.5 Å, much as in the joined cell. Its bare levels are that slab's, and the work is measured against it.", "Another arrangement ties with the reported one, so its values could have come first.", "The comparison with measurements had no search of the whole zone, and took every spin–orbit shift from r²SCAN, so it doesn't test how the edges of InGaSb₂ are found here."], "why_null": "Values of other_endings that aren't known to be sound are left out."}, "run_times": ["structure search with the learned potential PET-MAD and D3 (86 atoms): 318 s on 16 vCPUs (AMD EPYC).", "r²SCAN+rVV10 potentials and edges of a bulk crystal in our DFT code, 2 runs (4 to 18 atoms): 4 to 8 s each on 16 vCPUs (AMD EPYC).", "HSE06 band edges of a bulk crystal in our DFT code, 2 runs (4 to 18 atoms): 6 to 13 s each on 16 vCPUs (AMD EPYC).", "r²SCAN+rVV10 relaxation of a slab in our DFT code, 5 runs (32 to 86 atoms): 60 to 473 s each on 16 vCPUs (AMD EPYC, Intel Xeon).", "r²SCAN+rVV10 single point of a slab in our DFT code, 5 runs (32 to 86 atoms): 19 to 265 s each on 16 vCPUs (AMD EPYC, Intel Xeon).", "structure search with the learned potential PET-MAD and D3 (86 atoms): 295 s on 16 vCPUs (AMD EPYC).", "r²SCAN+rVV10 single point of a slab in our DFT code, 3 runs (86 atoms): 170 to 302 s each on 16 vCPUs (Intel Xeon).", "r²SCAN+rVV10 single point of a slab in our DFT code, 4 runs (32 to 54 atoms): 45 to 96 s each on 8 vCPUs (AMD EPYC, Intel Xeon).", "potentials and band edges of a bulk crystal in our DFT code, in r²SCAN+rVV10, 2 runs (4 to 18 atoms): 5 to 12 s each on 16 vCPUs (AMD EPYC, Intel Xeon).", "r²SCAN+rVV10 relaxation of a slab in our DFT code, 2 runs (86 atoms): 204 to 725 s each on 32 vCPUs (AMD EPYC, Intel Xeon).", "r²SCAN+rVV10 relaxation of a slab in our DFT code, 2 runs (32 atoms): 92 to 451 s each on 16 vCPUs (AMD EPYC, Intel Xeon).", "energies of bare slabs, with their faces cut and relaxed, in the learned potential PET-MAD with D3, 2 runs (32 atoms): 22 to 24 s each on 4 vCPUs (AMD EPYC).", "HSE06 band edges of Ba₂PdF₆, at listed points and over the zone, in our DFT code (18 atoms): 20 s on 16 vCPUs (AMD EPYC).", "HSE06 band edges of InGaSb₂, at listed points and over the zone, in our DFT code (4 atoms): 8 s on 16 vCPUs (AMD EPYC).", "HSE06 band edges of InGaSb₂ over the zone, without and with spin–orbit coupling, each started from r²SCAN, in our DFT code (4 atoms): 70 s on 16 vCPUs (Intel Xeon)."]}